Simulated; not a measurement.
{"property": "the binding of an adsorbed atom to a step, and its effect on the step's energy", "crystal": "fcc Co", "terrace": "(111)", "step": "the B step (close-packed, with a triangular microfacet)", "guest": "N", "series": ["Adsorbed atoms at the B step (close-packed, with a triangular microfacet) on fcc Co(111), by the guest", "N adsorbed at steps, by the surface and its step"], "method": "Plane-wave PAW DFT in VASP 6.6.1, in r²SCAN+rVV10, PBEsol and RPBE, with the datasets N and Co (made for PBE), a cutoff of 400 eV and 0.3 eV of first-order Methfessel–Paxton smearing, from which the energies are extrapolated to none. In rVV10, b is 11.95. PBEsol relaxed the atoms, keeping their symmetry, until no force passed 0.020 eV/Å, with rough real-space projectors and 12 k-points in the whole zone. Each method's energy is a single point on that structure, stretched to the method's own bulk lattice, on 20 k-points in PBEsol and as dense a mesh in the others. The host began ferromagnetic, with collinear spins. The guest began with no moment. The guest's moment is that within its PAW sphere, and is positive along the magnetisation. There is no spin–orbit, zero-point or thermal term. No reconstruction was tried, though some real faces and edges have one. The slab is a (332) vicinal face of 81 atoms, about 5 layers thick with its lowest 39 atoms held, whose terraces are 11.3 Å wide. It has one guest in each 7.3 Å along the steps. All sites share that cell and k-mesh, and the single points have a dipole correction.", "definitions": "The guest was relaxed from 4 hollow, bridge and top sites in the terrace's middle, and from 7 at the step: the hollows beside its edge or its foot, which is the lower terrace's first bare row, and the edge's bridges and tops. Of those starts, 3 were stopped after at most 15 steps, while still moving and over 0.5 eV above the lowest at the same place. Starts that ended alike are listed once, and one that slid to a repeat of a terrace's site nearer to a step is left out, though it can lie lower. Up to four sites at each place, within 0.25 eV of its lowest, then had each method's single point. No vibrations were calculated, so some sites may be saddles. Sites under the surface, at kinks or in place of a host's atom weren't tried, and may lie lower. The binding is the lowest energy in the terrace's middle less the lowest at the step, so a positive one means that the guest gathers at steps. The ratio of occupancies is the Boltzmann factor of that alone, for dilute guests in equilibrium. The change in the step's energy is for moving one guest from the terraces to each 7.3 Å of step. Distances are PBEsol's, with the edge and the terrace's plane taken at the unrelaxed sites, and neighbours' coordinates are along the step, across it towards the lower terrace, and up from the terrace. A change in the work function is from the clean slab's, is converged only to about 0.04 eV, and is left out where a run's density hadn't settled enough for that.", "known_errors": "This method missed our check against 30 observations of whether a guest gathers at steps, which asked it to beat always guessing steps. The sign of r²SCAN+rVV10's binding was right in 27 of the 29 that it was run on, and PBEsol's and RPBE's in 28 of 30, exactly as many as by that guess. Every wrong sign was that of a binding within about 0.06 eV of zero, and r²SCAN+rVV10's for Fe in Pt compared unlike magnetic states. The test is weak: only two of the observed guests stay on terraces, several were seen as rows and not as single atoms, and it doesn't test the binding's size. Those counts are for our usual k-mesh. On a denser one, r²SCAN+rVV10's binding of S on Cu(100) goes from just under zero to 0.02 eV, which makes that sign wrong too. The cell's size is the largest numerical error that we found. In PBEsol tests of guests on Cu, Mo and Ru, terraces about 1.5 times as wide moved the binding by 0.01 to 0.12 eV, which is 5 to 40% of those over 0.1 eV. From five to seven layers, that of Cu in Mo ranged from 0.30 to 0.35 eV. From five to eight, that of In in Cu fell from 0.13 to 0.09 eV, though on a denser k-mesh only from 0.11 to 0.10. Denser meshes moved four guests' bindings by at most 0.02 eV (17%), but that of S on a thinner slab of Cu(100) from 0.03 to 0.06 eV. For 40 guests on Cu and Ag that we chose for their sensitivity to the mesh, one 1.4 times as dense each way as our usual one moved the bindings by a median of 0.03 eV and by at most 0.05 eV, and those over 0.1 eV by 4 to 30%. On Al, a mesh 1.7 times as dense each way as our usual one moved them by up to 0.05 eV, which took that of Ag from 0.25 to 0.20 eV (20%). Relaxing in each method moved those of In and O on Cu, which have no spin, by under 0.01 eV (5%). In r²SCAN+rVV10 it lowered that of Mo in Cu, whose moment differs between methods, by 0.03 eV (19%). Randomly moved starts found no lower site in four cases. For cobalt, r²SCAN+rVV10 may be unreliable. Unlike PBEsol, RPBE and the LDA, it puts the fcc crystal below the hcp one in our runs, and its energies of steps on fcc Co(100) are 53 to 71% above PBEsol's.", "binding_to_the_step_eV": {"r²SCAN+rVV10": 0.34, "PBEsol": 0.11, "RPBE": 0.0}, "lowest_at_the_step": {"r²SCAN+rVV10": "site 4", "PBEsol": "site 3", "RPBE": "site 4, or site 3, within 0.05 eV"}, "check_of_the_k_mesh": "On the relaxations' mesh, which is about 1.5 times as coarse each way, PBEsol's binding changes by +27 meV (24%), and its energies relative to the terrace by up to 35 meV. The values' own mesh usually errs by much less.", "log10_of_the_ratio_of_the_best_step_site's_occupancy_to_the_best_terrace_site's": {"25 °C": {"r²SCAN+rVV10": 5.8, "PBEsol": 1.9, "RPBE": 0.0}, "200 °C": {"r²SCAN+rVV10": 3.6, "PBEsol": 1.2, "RPBE": 0.0}, "400 °C": {"r²SCAN+rVV10": 2.5, "PBEsol": 0.8, "RPBE": 0.0}}, "change_in_the_step's_energy_at_this_coverage_meV_per_ang": {"r²SCAN+rVV10": -46, "PBEsol": -15, "RPBE": 0}, "clean_step_energy_from_thicker_slabs_meV_per_ang": {"r²SCAN+rVV10": 178, "PBEsol": 191, "RPBE": 150}, "sites": [{"site": 1, "place": "on the terrace, in an hcp hollow", "nearest_atoms": "3 Co of the terrace at 1.74 Å", "above_the_terrace's_plane_ang": 0.96, "energy_relative_to_the_lowest_on_the_terrace_eV": {"PBEsol": 0.0, "RPBE": 0.0}, "moment_muB": {"r²SCAN+rVV10": -0.1, "PBEsol": -0.1, "RPBE": -0.1}, "neighbours_from_the_guest_ang": ["Co -1.27 -0.73 -0.93", "Co 0.00 1.47 -0.94", "Co 1.27 -0.73 -0.93", "Co 0.00 0.01 -2.96", "Co 0.00 -2.87 -0.98", "Co 2.48 1.44 -1.00", "Co -2.48 1.44 -1.00"]}, {"site": 2, "place": "on the terrace, in an fcc hollow", "nearest_atoms": "3 Co of the terrace at 1.75 Å", "above_the_terrace's_plane_ang": 1.05, "energy_relative_to_the_lowest_on_the_terrace_eV": {"r²SCAN+rVV10": 0.0, "PBEsol": 0.2, "RPBE": 0.17}, "moment_muB": {"r²SCAN+rVV10": 0.1, "PBEsol": -0.1, "RPBE": -0.1}}, {"site": 3, "place": "at the step", "nearest_atoms": "1 Co of the terrace at 1.78 Å, 1 Co of the edge at 1.79 Å and 2 Co of the foot at 1.83 Å", "beyond_the_edge_ang": 1.49, "above_the_edge_ang": -0.87, "energy_relative_to_the_lowest_on_the_terrace_eV": {"PBEsol": -0.11, "RPBE": 0.0}, "moment_muB": {"r²SCAN+rVV10": 0.0, "PBEsol": -0.1, "RPBE": -0.1}, "neighbours_from_the_guest_ang": ["Co 0.00 1.42 -1.06", "Co 0.00 -1.57 0.85", "Co -1.27 -0.74 -1.09", "Co 1.27 -0.74 -1.09", "Co 2.48 1.39 -1.16", "Co -2.48 1.39 -1.16", "Co 2.48 -1.60 0.82", "Co -2.48 -1.60 0.82", "Co 0.00 -2.93 -1.10", "Co 0.00 -0.04 -3.14"]}, {"site": 4, "place": "at the step, in an fcc hollow", "nearest_atoms": "2 Co of the edge at 1.74 Å and 1 Co of the terrace at 1.79 Å", "beyond_the_edge_ang": -0.61, "above_the_edge_ang": 1.02, "energy_relative_to_the_lowest_on_the_terrace_eV": {"r²SCAN+rVV10": -0.34, "PBEsol": 0.08, "RPBE": 0.0}, "moment_muB": {"r²SCAN+rVV10": 0.1, "PBEsol": -0.1, "RPBE": -0.1}}, {"site": 5, "place": "at the step, in an hcp hollow", "nearest_atoms": "1 Co of the edge at 1.74 Å and 2 Co of the terrace at 1.75 Å", "beyond_the_edge_ang": -1.36, "above_the_edge_ang": 0.93, "energy_relative_to_the_lowest_on_the_terrace_eV": {"PBEsol": 0.08, "RPBE": 0.05}, "moment_muB": {"r²SCAN+rVV10": 0.0, "PBEsol": -0.1, "RPBE": -0.1}}, {"site": 6, "place": "at the step", "nearest_atoms": "1 Co of the foot at 1.82 Å, 2 Co of the edge at 1.97 Å and 2 Co of the terrace at 1.98 Å", "beyond_the_edge_ang": 1.66, "above_the_edge_ang": -0.66, "energy_relative_to_the_lowest_on_the_terrace_eV": {"r²SCAN+rVV10": -0.27, "PBEsol": 0.12, "RPBE": 0.21}, "moment_muB": {"r²SCAN+rVV10": 0.1, "PBEsol": 0.0, "RPBE": 0.0}}], "clean_slab_in_PBEsol": {"work_function_eV": 4.91, "atom_of_the_terrace": {"neighbours_within_2.9_ang": 9, "filled_d_states'_centre_relative_to_the_Fermi_level_eV": -2.08}, "atom_of_the_foot": {"neighbours_within_2.9_ang": 11, "filled_d_states'_centre_relative_to_the_Fermi_level_eV": -2.21}, "atom_of_the_edge": {"neighbours_within_2.9_ang": 7, "filled_d_states'_centre_relative_to_the_Fermi_level_eV": -2.0}}, "bulk_lattices_ang": {"r²SCAN+rVV10": {"a": 3.503}, "PBEsol": {"a": 3.462}, "RPBE": {"a": 3.552}}, "bulk_moments_muB": {"r²SCAN+rVV10": 1.88, "PBEsol": 1.62, "RPBE": 1.7}, "doubts": ["Some of these results are doubtful; see the notes after them."], "notes_on_the_results": {"doubts": ["The single points leave forces of up to 0.72 eV/Å in r²SCAN+rVV10, so relaxing further in that method would change the energy more than usual."]}, "run_times": ["r²SCAN+rVV10 fit of a bulk lattice, in VASP (1 atoms): 258 s on 16 vCPUs (AMD EPYC).", "PBEsol fit of a bulk lattice, in VASP (1 atoms): 46 s on 16 vCPUs (Intel Xeon).", "RPBE fit of a bulk lattice, in VASP (1 atoms): 104 s on 16 vCPUs (AMD EPYC).", "PBEsol relaxation of a slab, in VASP, which ended unfinished, 2 runs (27 atoms): 2,250 to 3,512 s each on 16 vCPUs (AMD EPYC).", "PBEsol relaxation of a slab, in VASP (27 atoms): 654 s on 16 vCPUs (AMD EPYC).", "PBEsol relaxation of a slab, in VASP, 8 runs (82 atoms): 1,823 to 7,146 s each on 32 vCPUs (AMD EPYC, Intel Xeon).", "PBEsol relaxation of a slab, in VASP, which ended unfinished, 7 runs (82 atoms): 4,863 to 7,014 s each on 32 vCPUs (AMD EPYC).", "PBEsol single point of a slab, in VASP, 8 runs (81 to 82 atoms): 2,264 to 5,106 s each on 32 vCPUs (AMD EPYC, Intel Xeon).", "r²SCAN+rVV10 single point of a slab, in VASP, 6 runs (82 atoms): 4,786 to 9,920 s each on 32 vCPUs (AMD EPYC).", "RPBE single point of a slab, in VASP, 6 runs (82 atoms): 2,759 to 7,535 s each on 32 vCPUs (AMD EPYC, Intel Xeon)."]}